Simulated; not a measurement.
{"title": "Ordered monolayers of R–PO(OH)₂ (R = octyl) on bare W(110)", "method": "Plane-wave PAW DFT in VASP 6.6.1, at 0 K with no vibrations. rev-vdW-DF2 relaxed the structures, and r²SCAN+rVV10, optB88-vdW and BEEF-vdW are single points on those. The three vdW-DFs use VASP's recommended PAW datasets at 500 eV, and r²SCAN+rVV10 harder ones at 600 eV. The single points have real-space projectors, a dipole correction and on a metal a finer mesh of k-points than the relaxations. Smearing is Gaussian, of 0.15 eV on a metal and otherwise 0.03, and energies are extrapolated to none. At each density, rigid molecules with extended chains were packed from random starts, the learned potential PET-MAD-S with D3 relaxed and varied the best of those, and DFT relaxed the lowest few. The free molecule is the lowest of up to four conformers, with its chain extended. A second search on the potential began from the lowest arrangements of the heads and their protons that it had found with ethyl tails.", "known_errors": "This kind of calculation missed our marks against measured monolayers, each of which was compared at its measured density, or else at the one with the lowest energy per molecule. For 33 layers the change of work function was off by 0.5 to 0.6 eV (69 to 87%, by the functional), mostly too negative, which is about as poor as guessing one value. Only 8 of those were measured from a clean face, and there rev-vdW-DF2 was off by 0.4 eV (56%). The tilts of 22 were off by 23° (109%), mostly too large. The thicknesses of 13 were off by 18%, and the densities of 18 by 19%, both mostly too small. The energies are unchecked. A second, harder search of 55 random layers found a packing over 0.1 eV lower for 3 of them, by up to 0.3 eV (16%). It moved their changes of work function, which depend strongly on the packing, by about 0.14 eV (12%) on average, and by up to 1.6 eV. Finer k-points moved 16 layers' energies by at most 0.02 eV (0.3% on average). The layer is a perfect crystal with at most three molecules in its cell, on a flat face. So small a cell can space the heads unevenly, which overstates a layer's crowding. A real layer has disordered chains, domains and pinholes, and may rebuild the face, as thiolates do on Cu, Ag and Au by binding adatoms. The search started from the stated form of the head, with acidic protons free to move, so another form may be lower. No barrier to forming the layer, or to its falling apart, was calculated. The energies leave out the entropy that a gas loses on binding, and any solvent, so they don't by themselves say which density forms. ", "face": {"name": "bare W(110)", "made": "The slab was cut from the bulk crystal, with 4 atomic layers. The lowest 2 are held at the bulk's places. It keeps the lattice constants of r²SCAN+rVV10, and was relaxed again in each layer's own cell."}, "molecule": {"formula": "C₈H₁₉O₃P", "smiles": "OP(=O)(O)CCCCCCCC", "R": "octyl"}, "equation": "R–PO(OH)₂ → RPO₃H* + ½ H₂", "notation": "* marks what is on the face, and a negative energy is downhill from the clean face and the gas. A tilt is from the face's normal, and the thickness runs from the clean face's highest atom to each molecule's highest, both other than H, and is averaged over the cell's molecules. The change of work function is that of the vacuum level over the face, against that under the slab.", "layers": [{"molecules_per_nm²": 4.72, "area_per_molecule_Å²": 21.2, "molecules_in_the_cell": 1, "k_points": "9×10", "energy_of_the_equation_per_molecule_eV": {"rev-vdW-DF2": -3.43, "r²SCAN+rVV10": -3.68, "optB88-vdW": -3.78, "BEEF-vdW": -2.76}, "energy_per_area_in_rev-vdW-DF2_eV_per_nm²": -16.2, "change_of_work_function_eV": {"rev-vdW-DF2": -3.15, "r²SCAN+rVV10": -3.25, "optB88-vdW": -3.12, "BEEF-vdW": -3.03}, "work_function_of_the_clean_slab_eV": {"rev-vdW-DF2": 5.07, "r²SCAN+rVV10": 5.02, "optB88-vdW": 5.07, "BEEF-vdW": 5.07}, "tilt_of_each_tail_degrees": [35], "thickness_Å": 11.6, "gauche_bonds_within_the_cell's_tails": 0, "each_molecule's_bonds_to_the_face_Å": ["O–W 2.17, O–W 2.25, O–W 2.38"], "packings_relaxed_with_the_potential": 240, "DFT's_other_packings_above_it_eV_per_molecule": [0.03, 0.15]}, {"molecules_per_nm²": 4.04, "area_per_molecule_Å²": 24.7, "molecules_in_the_cell": 2, "k_points": "4×9", "energy_of_the_equation_per_molecule_eV": {"rev-vdW-DF2": -3.3, "r²SCAN+rVV10": -3.52, "optB88-vdW": -3.63, "BEEF-vdW": -2.69}, "energy_per_area_in_rev-vdW-DF2_eV_per_nm²": -13.4, "change_of_work_function_eV": {"rev-vdW-DF2": -2.92, "r²SCAN+rVV10": -3.03, "optB88-vdW": -2.88, "BEEF-vdW": -2.8}, "work_function_of_the_clean_slab_eV": {"rev-vdW-DF2": 5.12, "r²SCAN+rVV10": 5.02, "optB88-vdW": 5.07, "BEEF-vdW": 5.07}, "tilt_of_each_tail_degrees": [47, 40], "thickness_Å": 10.6, "gauche_bonds_within_the_cell's_tails": 0, "each_molecule's_bonds_to_the_face_Å": ["O–W 2.15, O–W 2.19, O–W 2.54", "O–W 2.18, O–W 2.23, O–W 2.44"], "packings_relaxed_with_the_potential": 238, "DFT's_other_packings_above_it_eV_per_molecule": [0.06, 0.11]}, {"molecules_per_nm²": 3.54, "area_per_molecule_Å²": 28.3, "molecules_in_the_cell": 1, "k_points": "7×9", "energy_of_the_equation_per_molecule_eV": {"rev-vdW-DF2": -3.26, "r²SCAN+rVV10": -3.46, "optB88-vdW": -3.62, "BEEF-vdW": -2.76}, "energy_per_area_in_rev-vdW-DF2_eV_per_nm²": -11.5, "change_of_work_function_eV": {"rev-vdW-DF2": -2.16, "r²SCAN+rVV10": -2.3, "optB88-vdW": -2.12, "BEEF-vdW": -2.08}, "work_function_of_the_clean_slab_eV": {"rev-vdW-DF2": 5.06, "r²SCAN+rVV10": 5.02, "optB88-vdW": 5.06, "BEEF-vdW": 5.05}, "tilt_of_each_tail_degrees": [51], "thickness_Å": 9.7, "gauche_bonds_within_the_cell's_tails": 0, "each_molecule's_bonds_to_the_face_Å": ["O–W 2.12, O–W 2.16"], "packings_relaxed_with_the_potential": 234, "DFT's_other_packings_above_it_eV_per_molecule": [0.01, 0.01, 0.15]}], "between_the_densities": {"molecules_per_nm²_with_the_lowest_energy_per_molecule": {"rev-vdW-DF2": 4.72, "r²SCAN+rVV10": 4.72, "optB88-vdW": 4.72, "BEEF-vdW": 4.72}, "one_density_is_within_0.05_eV_of_the_lowest_in_every_method": true, "energy_of_each_added_molecule_eV": {"from 3.54 to 4.04 per nm²": {"rev-vdW-DF2": -3.6, "r²SCAN+rVV10": -4.0, "optB88-vdW": -3.7, "BEEF-vdW": -2.3}, "from 4.04 to 4.72 per nm²": {"rev-vdW-DF2": -4.2, "r²SCAN+rVV10": -4.6, "optB88-vdW": -4.7, "BEEF-vdW": -3.2}}, "note": "An added molecule's energy is a small difference between two layers, which magnifies their errors several times."}, "structure_of_one_layer": {"molecules_per_nm²": 4.72, "cell_Å": [[0.913, 5.162, 0.0], [-3.65, 2.581, 0.0], [0.0, 0.0, 42.0]], "atoms_Å": ["W -2.74 3.87 1.00 held", "W -1.83 5.16 3.24 held", "W -1.83 1.29 5.49", "W -0.91 2.59 7.68", "W 0.00 3.87 1.00 held", "W 0.00 0.00 3.24 held", "W -2.74 3.87 5.49", "W -1.83 5.16 7.66", "W -1.83 1.29 1.00 held", "W -0.91 2.58 3.24 held", "W -0.00 3.87 5.47", "W -3.64 2.59 7.72", "O 0.05 0.18 9.89", "P 0.25 1.61 10.40", "O 1.70 2.26 10.02", "O -0.78 2.62 9.92", "C 0.28 1.53 12.20", "C -0.89 0.75 12.81", "C -0.72 0.56 14.32", "C -1.83 -0.26 14.98", "C -1.58 -0.53 16.46", "C -2.68 -1.36 17.12", "C -2.41 -1.67 18.60", "C -3.51 -2.51 19.24", "H -1.24 4.11 10.11", "H 0.32 2.57 12.59", "H 1.23 1.05 12.47", "H -0.95 -0.24 12.32", "H -1.85 1.26 12.59", "H -0.66 1.55 14.82", "H 0.26 0.07 14.51", "H -1.92 -1.23 14.44", "H -2.80 0.24 14.84", "H -0.61 -1.04 16.58", "H -1.48 0.43 17.00", "H -3.65 -0.84 17.03", "H -2.80 -2.32 16.57", "H -2.30 -0.72 19.16", "H -1.44 -2.19 18.69", "H -3.28 -2.75 20.29", "H -3.64 -3.47 18.71", "H -4.48 -1.99 19.22"]}, "run_times": ["rev-vdW-DF2 relaxation of a molecule in VASP, with the learned potential PET-MAD-S choosing the steps, 4 runs (31 atoms): 406 to 775 s each on 32 vCPUs (AMD EPYC).", "single points of a molecule in VASP, in rev-vdW-DF2, optB88-vdW, BEEF-vdW (31 atoms): 419 s on 32 vCPUs (AMD EPYC).", "single points of a molecule in VASP, in r²SCAN+rVV10 (31 atoms): 472 s on 32 vCPUs (AMD EPYC).", "rev-vdW-DF2 relaxation of a molecule in VASP, with the learned potential PET-MAD-S choosing the steps (2 atoms): 160 s on 8 vCPUs (AMD EPYC).", "single points of a molecule in VASP, in rev-vdW-DF2, optB88-vdW, BEEF-vdW (2 atoms): 206 s on 8 vCPUs (AMD EPYC).", "single points of a molecule in VASP, in r²SCAN+rVV10 (2 atoms): 183 s on 8 vCPUs (AMD EPYC).", "search over packings with the learned potential PET-MAD-S and D3, 12 runs (24 to 46 atoms): 120 to 403 s each on 16 vCPUs (AMD EPYC, Intel Xeon).", "rev-vdW-DF2 relaxation in VASP, with the learned potential PET-MAD-S choosing the steps, 15 runs (12 to 46 atoms): 716 to 5,597 s each on 16 vCPUs (AMD EPYC, Intel Xeon).", "single points in VASP, in rev-vdW-DF2, optB88-vdW, BEEF-vdW, 8 runs (12 to 46 atoms): 2,171 to 4,755 s each on 16 vCPUs (AMD EPYC).", "single points in VASP, in r²SCAN+rVV10, 6 runs (12 to 88 atoms): 3,651 to 11,991 s each on 32 vCPUs (AMD EPYC).", "single points in VASP, in rev-vdW-DF2, with spin, 2 runs (42 to 46 atoms): 993 to 1,624 s each on 16 vCPUs (AMD EPYC).", "search over packings with the learned potential PET-MAD-S and D3, 6 runs (52 to 88 atoms): 205 to 606 s each on 32 vCPUs (AMD EPYC, Intel Xeon).", "rev-vdW-DF2 relaxation in VASP, with the learned potential PET-MAD-S choosing the steps, 3 runs (88 atoms): 4,800 to 9,976 s each on 32 vCPUs (AMD EPYC).", "single points in VASP, in rev-vdW-DF2, optB88-vdW, BEEF-vdW, 2 runs (88 atoms): 4,300 to 4,437 s each on 32 vCPUs (AMD EPYC).", "single points in VASP, in rev-vdW-DF2, with spin (88 atoms): 1,016 s on 32 vCPUs (Intel Xeon)."]}